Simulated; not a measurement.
{"material": "A monolayer of NbOI₂, of NbOI₂'s type, with 180° walls", "series": ["180° walls in a monolayer of NbOI₂: the strain along x (with y held) changes", "180° walls in monolayers of NbOI₂'s type, with X and I: the element X changes", "180° walls in monolayers of NbOI₂'s type, with Nb and X: the element X changes"], "method": "Plane-wave PAW DFT in VASP, with static nuclei and no spin or spin–orbit coupling, for a free-standing layer. The layer's type of structure is assumed, and it may never have been made in that form. Stripes of the two polarities, with two uncharged walls along the first lattice vector, are relaxed in r²SCAN+rVV10 and PBEsol, each on its own uniform layer's lattice, at 500 eV and 7×1 k-points in the wider cell. The starts aren't shaken, so a wall may be at a minimum or at the top of its barrier to motion, and no reconstruction was searched for. The FFT grids are set by hand, so that compared runs share them, and VASP warns wherever one is under its accurate size.", "definitions": "The layer has metal–oxygen chains along x, which halogens bridge along y, in a rectangular cell of 8 atoms. Its polar shift is the metals' along x, from midway between their oxygens. The pairing is the difference between the long and short metal–metal distances along y. A wall's energy is half the stripes' over the uniform layer's in the same cell, per length, and is negative if stripes are preferred. It's a lone wall's only where the stripes reach nearly the whole uniform shift. Its width is twice the uniform shift over the steepest gradient between rows, and so can't be much under their spacing.", "known_errors": ["These walls weren't checked against measurements. Their energy follows the depth of the polar well, which differs widely between the methods."], "walls that start within a pair of chains, in a period of 2 cells": {"energy_of_a_wall_meV_per_A": {"r²SCAN+rVV10": 0.53, "PBEsol": 0.05}, "share_of_the_uniform_shift_that_the_stripes_reach": {"r²SCAN+rVV10": 0.96, "PBEsol": 0.87}, "r²SCAN+rVV10": {"distance_between_walls_A": 7.5, "polar_shift_of_each_row_A": [-0.102, 0.102, 0.102, -0.102], "polar_shift_with_no_walls_A": 0.106}}, "walls that start within a pair of chains, in a period of 4 cells": {"energy_of_a_wall_meV_per_A": {"r²SCAN+rVV10": 0.54, "PBEsol": 0.05}, "width_A": {"r²SCAN+rVV10": 3.2, "PBEsol": 3.5}, "share_of_the_uniform_shift_that_the_stripes_reach": {"r²SCAN+rVV10": 1.0, "PBEsol": 0.97}, "r²SCAN+rVV10": {"distance_between_walls_A": 15.0, "polar_shift_of_each_row_A": [-0.102, 0.102, 0.106, 0.106, 0.102, -0.102, -0.106, -0.106], "polar_shift_with_no_walls_A": 0.106}}, "walls that start between two pairs of chains, in a period of 2 cells": {"energy_of_a_wall_meV_per_A": {"r²SCAN+rVV10": 0.03, "PBEsol": -0.03}, "share_of_the_uniform_shift_that_the_stripes_reach": {"r²SCAN+rVV10": 0.98, "PBEsol": 0.95}, "r²SCAN+rVV10": {"distance_between_walls_A": 7.5, "polar_shift_of_each_row_A": [-0.104, -0.104, 0.104, 0.104], "polar_shift_with_no_walls_A": 0.106}}, "walls that start between two pairs of chains, in a period of 4 cells": {"energy_of_a_wall_meV_per_A": {"r²SCAN+rVV10": 0.05, "PBEsol": -0.02}, "width_A": {"r²SCAN+rVV10": 4.4, "PBEsol": 4.5}, "share_of_the_uniform_shift_that_the_stripes_reach": {"r²SCAN+rVV10": 1.0, "PBEsol": 1.0}, "r²SCAN+rVV10": {"distance_between_walls_A": 15.0, "polar_shift_of_each_row_A": [-0.106, -0.105, 0.105, 0.106, 0.106, 0.105, -0.105, -0.106], "polar_shift_with_no_walls_A": 0.106}}, "lower_wall_in_the_wider_stripes": {"r²SCAN+rVV10": "between two pairs of chains", "PBEsol": "between two pairs of chains"}, "methods_agree_on_its_energy's_sign": "too small to tell", "r²SCAN+rVV10_structure_of_the_wider_stripes_with_walls_between_two_pairs_of_chains": {"cell_A": [[3.8938, 0.0, 0.0], [0.0, 30.0447, 0.0], [0.0, 0.0, 19.0]], "fractional_positions": {"Nb": "0.9788 0.9481 0.5000; 0.9793 0.0519 0.5000; 0.0461 0.1981 0.5000; 0.0467 0.3019 0.5000; 0.0467 0.4481 0.5000; 0.0461 0.5519 0.5000; 0.9793 0.6981 0.5000; 0.9788 0.8019 0.5000", "O": "0.5060 0.9471 0.5000; 0.5063 0.0529 0.5000; 0.5191 0.1971 0.5000; 0.5195 0.3029 0.5000; 0.5195 0.4471 0.5000; 0.5191 0.5529 0.5000; 0.5063 0.6971 0.5000; 0.5060 0.8029 0.5000", "I": "0.0087 0.0000 0.6209; 0.0087 0.0000 0.3791; 0.0127 0.1250 0.5991; 0.0127 0.1250 0.4009; 0.0167 0.2500 0.6209; 0.0167 0.2500 0.3791; 0.0118 0.3750 0.5990; 0.0118 0.3750 0.4010; 0.0167 0.5000 0.6209; 0.0167 0.5000 0.3791; 0.0127 0.6250 0.5991; 0.0127 0.6250 0.4009; 0.0087 0.7500 0.6209; 0.0087 0.7500 0.3791; 0.0136 0.8750 0.5990; 0.0136 0.8750 0.4010"}}, "notes_on_the_results": {"doubts": ["No result for LDA: The layer has no polar well, and so no wall."]}, "run_times": ["r²SCAN+rVV10 relaxation in VASP, 7 runs (8 to 32 atoms): 336 to 2,094 s each on 32 vCPUs (AMD EPYC, Intel Xeon).", "r²SCAN+rVV10 relaxation in VASP, 6 runs (8 to 16 atoms): 365 to 1,171 s each on 16 vCPUs (AMD EPYC, Intel Xeon).", "PBEsol relaxation in VASP, 3 runs (8 atoms): 375 to 1,890 s each on 8 vCPUs (AMD EPYC).", "PBEsol relaxation in VASP, 4 runs (8 to 16 atoms): 372 to 991 s each on 16 vCPUs (AMD EPYC, Intel Xeon).", "PBEsol relaxation in VASP, 3 runs (32 atoms): 279 to 745 s each on 32 vCPUs (AMD EPYC).", "LDA relaxation in VASP, 3 runs (8 atoms): 433 to 2,030 s each on 8 vCPUs (AMD EPYC)."]}